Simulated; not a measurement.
{"series": "Local modes of N_Se–v_Se in bulk 2H-WSe₂, by charge", "what_changes": "the charge", "about": "These values are gathered from the members' own records, and the series may have further members that aren't given here. A pair of members is compared in the methods that have both. The methods disagree on it if two put it in opposite orders, each by more than any stated margin, and it's otherwise too close to tell if one is within that margin. Signs are counted likewise. A percentage is null where the mean size is within the margin. Agreement between methods doesn't show that they're right.", "quantities": [{"quantity": "the harmonic wavenumber of the highest local vibrational mode of the defect's light atoms and their neighbours, in cm⁻¹", "methods_and_checks": ["Plane-wave PAW DFT in VASP, by finite displacements, in cells of 64 to 224 sites. Each method relaxes the defect itself, on one fixed lattice. A mode counts as local only outside the host's phonon bands, so a defect with none may still vibrate faster than one whose mode lies in a gap between them. Another method's value is for the mode that is highest in r²SCAN, though it may not be that method's own highest. It's r²SCAN's value times their ratio, which may be from a smaller cell or fewer k-points. A small v is a vacancy. For modes of heavier atoms, r²SCAN passed a check against 45 measured lines in semiconductors, with none in an oxide. It found no mode for one. Its harmonic values of the rest were 2.0% off on average and 9% at worst, and its changes between defects in one host were 8% off, with the right sign in 269 of the 270 that were over 3%. HSE06 was about 2% off, and PBEsol and RPBE 3 to 4% too low."], "members": [{"member": "-1", "note": "In r²SCAN it lies 93% above the host's phonon bands. The light atom with the largest share is N (97%), which is nearest to W at 1.99 Å and W at 2.01 Å. Its spin is undecided.", "r²SCAN": 604.0, "HSE06": 613.0, "PBEsol": 598.0, "RPBE": 584.0}, {"member": "0", "note": "In r²SCAN it lies 125% above the host's phonon bands. The light atom with the largest share is N (96%), which is nearest to W at 1.94 Å and W at 1.95 Å.", "r²SCAN": 704.0, "HSE06": 707.0, "PBEsol": 690.0, "RPBE": 679.0}, {"member": "+1", "note": "In r²SCAN it lies 130% above the host's phonon bands. The light atom with the largest share is N (96%), which is nearest to W at 1.94 Å and W at 1.94 Å.", "r²SCAN": 722.0, "HSE06": 731.0, "PBEsol": 707.0, "RPBE": 697.0}], "agreement": {"margin": 10.0, "all methods": {"on_each_member's_sign": {"agree": 3, "disagree": 0}, "on_each_pair's_order": {"agree": 3, "disagree": 0}}, "HSE06 against r²SCAN": {"on_each_member's_sign": {"agree": 3, "disagree": 0}, "on_each_pair's_order": {"agree": 3, "disagree": 0}, "mean_difference": 7.0, "mean_absolute_difference_as_percent_of_the_mean_size": 1.0, "mean_absolute_difference_in_changes_between_members_as_percent_of_their_mean_size": 5.1}, "PBEsol against r²SCAN": {"on_each_member's_sign": {"agree": 3, "disagree": 0}, "on_each_pair's_order": {"agree": 3, "disagree": 0}, "mean_difference": -11.7, "mean_absolute_difference_as_percent_of_the_mean_size": 1.7, "mean_absolute_difference_in_changes_between_members_as_percent_of_their_mean_size": 7.6}, "RPBE against r²SCAN": {"on_each_member's_sign": {"agree": 3, "disagree": 0}, "on_each_pair's_order": {"agree": 3, "disagree": 0}, "mean_difference": -23.3, "mean_absolute_difference_as_percent_of_the_mean_size": 3.4, "mean_absolute_difference_in_changes_between_members_as_percent_of_their_mean_size": 4.2}}}]}